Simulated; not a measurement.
{"reaction": "AlH(CH3)2 + CH3CH2OH → AlH(CH3CH2O)(CH3) + CH4", "what": "Protolysis in the gas: the CH3CH2O of CH3CH2OH takes the place of CH3 on Al, and that leaves with its H.", "about": "One reaction of two uncharged molecules in the gas. The first is a precursor for atomic layer or chemical vapour deposition, a fragment of one or the product of its earlier exchanges, and the other a co-reactant, etchant, by-product or radical that it may meet. Such reactions run where doses overlap, and are only analogues of those on a surface. The reaction was listed by rule, so the same pair may react faster in another way, and its molecules may never have been made. Each is taken as a monomer, though some, such as BH3 and many of Al's, dimerise. Formulas show which atoms are joined, and no multiple bonds.", "method": {"program": "PySCF 2.15.1, in Gaussian basis sets with density fitting. Elements beyond Kr have scalar-relativistic core potentials, and lighter ones no relativity.", "search": "The learned potential OrbMol-v2 searched each molecule's shapes, conformers and spins. It sought the path from random guesses with the bonds half made, and by drawing the free molecules together, and followed each saddle down on both sides. Isomers of one complex are taken to interconvert freely.", "structures": "The lowest few forms of each molecule and the lowest path's saddles were relaxed in ωB97X-D3(BJ), in def2-TZVP with def2-SVP on C and H. So were that path's intermediates, and the reactants' complex and the deepest one where the potential binds them by over 34 kJ/mol, in one whole spin. That functional also gave the harmonic vibrations (by finite differences), the dipoles, the Mayer bond orders and the Hirshfeld charges, whose free atoms are spherical, spin-restricted Hartree–Fock ones.", "energies": "Single points on those structures in def2-TZVPD, with no counterpoise correction. ωB97M-V is the main method, and each molecule has the spin that is lowest in it. Open shells are unrestricted, and so is a singlet saddle, pair's complex or molecule with a partly filled d shell, where ωB97X-D3(BJ) finds that lower. Those states were tested for stability only in that functional, from which the others start. The d⁰ molecules of Cr, Ru and Os were tested too, unless a doubt says otherwise, but are taken as open shells only where all four functionals prefer that by 8 kJ/mol or more, since exact exchange favours it. Other singlet molecules are restricted and untested. r²SCAN has no exact exchange, and usually puts barriers too low. Spin–orbit coupling is left out, but for the levels of free O, OH and halogen atoms, which are from separate first-order PBE0 runs in our DFT code.", "CCSD(T)": "On restricted Hartree–Fock orbitals with a frozen core, in def2-TZVPP, plus MP2's change on going to def2-QZVPP. It isn't extrapolated to a complete basis. Transition metals' outer s and p shells, and the d shells of Ga to Br and In to I, are correlated in these valence bases with no counterpoise correction, which overbinds their saddles and complexes (by up to 26 kJ/mol, or 39%, in a few tests in MP2).", "thermal_terms": "Ideal gases at 1 bar, of rigid rotors with unscaled harmonic vibrations, each in one conformer. The entropy of modes under about 100 cm⁻¹ is damped by Grimme's formula. All the methods share these terms.", "rates": "Transition-state theory from the free reactants over each saddle, with Eckart's tunnelling. That is in series with their meeting, as hard spheres 5 Å across, and with the products' parting, by detailed balance with such a meeting (or for a single product, with its falling apart at kT/h). They're forward rates, in the limit of high pressure, with any complex in a steady state. An error of 10 kJ/mol changes one eightfold at 300 °C. The shared entropies' error can be tenfold too, and isn't in the spread."}, "known_errors": ["Against measurements on small molecules, ωB97M-V missed three of our five marks. Its reaction enthalpies are off by 7 kJ/mol on average (8%) in 27 cases with no transition metal, which passed, and by 20 (24%) in 14 with one, which missed. Its 16 rates of abstraction are off threefold on average, which passed. Its 12 other rates are off twentyfold, and their changes between like cases by 106%, which missed. The worst are its only two of transition metals: Ti(NMe2)4 with NH3 is ten million times too slow, for no known reason, and Fe(CO)4 with H2, which changes spin, 20,000 times too fast. Its 20 activation energies are off by 7 kJ/mol (42%), which missed. In that order CCSD(T), which lacks that Ti case, is off by 6%, 16%, elevenfold, eightfold and 21%. Four more cases have no calculated rate. Nearly all the rates are of silanes and germanes, and none is of Mo, W, Ru, Rh or Ir, nor of an exchange between centres, a silylation, an addition to an oxo or a transfer of O.", "In 47 random cases with a rate, most of them small, a separate search from other random starts gave one over ten times higher in 1 (2%), by 300,000 times, and over ten times lower in 2.", "DFT refines only the potential's lowest saddle for a stage, unless that fails. "], "molecules": {"AlH(CH3)2": {"spin": "singlet", "reacting_bonds": ["Al–C 1.95 Å, order 1.06"], "charges_e": ["Al +0.55"], "dipole_D": 0.75, "symmetry_number": 2}, "CH3CH2OH": {"spin": "singlet", "reacting_bonds": ["H–O 0.96 Å, order 0.98"], "dipole_D": 1.66, "symmetry_number": 1}, "AlH(CH3CH2O)(CH3)": {"spin": "singlet", "reacting_bonds": ["Al–O 1.70 Å, order 1.16"], "charges_e": ["Al +0.58"], "dipole_D": 0.28, "symmetry_number": 1}, "CH4": {"spin": "singlet", "reacting_bonds": ["H–C 1.10 Å, order 1.00"], "dipole_D": 0.0, "symmetry_number": 12}}, "reaction_enthalpy_at_298_K_kJ_mol": {"ωB97M-V": -145.4, "PW6B95-D3(BJ)": -147.9, "PBE0-D3(BJ)": -139.9, "r²SCAN-D4": -149.8, "CCSD(T)": -148.0, "range": "9.9 kJ/mol, 7% of their mean size", "signs": "agree"}, "of_which_zero_point_kJ_mol": 1.4, "reaction_entropy_at_298_K_J_mol_K": -28.5, "ωB97M-V_reaction_free_energy_at_1_bar_kJ_mol": {"100 °C": -134.5, "200 °C": -131.0, "300 °C": -127.4, "400 °C": -123.6}, "paths": [{"whole_spin": "singlet", "tries": 176, "path": "The lowest found. A lower one may exist.", "stages": [{"saddle_between": "the reactants' complex and the products' complex, by descents on the potential, whose saddle is like this one", "imaginary_mode_cm-1": "1313i", "enthalpy_over_the_free_reactants_at_298_K_kJ_mol": {"ωB97M-V": -23.1, "PW6B95-D3(BJ)": -22.8, "PBE0-D3(BJ)": -31.8, "r²SCAN-D4": -42.4, "CCSD(T)": -21.4, "range": "21.0 kJ/mol, 74% of their mean size", "signs": "agree"}, "of_which_zero_point_kJ_mol": -1.4, "entropy_at_298_K_J_mol_K": -175.5, "parting": ["Al–C 2.13 Å, order 0.66", "H–O 1.20 Å, order 0.46"], "forming": ["Al–O 1.87 Å, order 0.61", "H–C 1.48 Å, order 0.39"], "other_bonds_between_the_two": ["Al–H 1.80 Å, order 0.14"], "charge_on_the_first_reactants_atoms_e": -0.04, "structure_Å": "Al 0.00 0.00 0.00; C -0.28 0.66 -1.81; H -0.67 1.70 -1.80; H -1.02 0.05 -2.36; H 0.65 0.66 -2.40; C 1.10 -1.83 -0.03; H 1.79 -2.01 -0.86; H 1.40 -2.45 0.83; H 0.12 -2.26 -0.34; H -1.16 -0.09 1.09; C 1.02 2.32 2.41; H 1.09 2.61 3.47; H 1.53 3.08 1.80; H -0.05 2.30 2.13; C 1.65 0.95 2.19; H 1.14 0.19 2.80; H 2.72 0.97 2.48; O 1.58 0.59 0.81; H 1.61 -0.58 0.56"}], "lowest_complexes_found": [{"what": "the reactants' complex", "enthalpy_over_the_free_reactants_at_298_K_kJ_mol": {"ωB97M-V": -86.5, "PW6B95-D3(BJ)": -84.5, "PBE0-D3(BJ)": -84.1, "r²SCAN-D4": -88.5, "range": "4.4 kJ/mol, 5% of their mean size", "signs": "agree"}, "entropy_at_298_K_J_mol_K": -166.3, "parting": ["Al–C 1.98 Å, order 1.02", "H–O 0.97 Å, order 0.93"], "forming": ["Al–O 2.01 Å, order 0.42", "H–C 2.72 Å, order 0.00"], "charge_on_the_first_reactants_atoms_e": -0.3}]}], "rates": {"°C": [100, 200, 300, 400], "log10_rate_constant_cm3_per_molecule_and_s": {"ωB97M-V": [-12.4, -12.9, -13.2, -13.4], "PW6B95-D3(BJ)": [-12.4, -12.9, -13.2, -13.4], "PBE0-D3(BJ)": [-11.2, -11.9, -12.4, -12.7], "r²SCAN-D4": [-9.8, -10.8, -11.5, -11.9], "CCSD(T)": [-12.6, -13.1, -13.4, -13.5], "range": [2.8, 2.3, 1.9, 1.6]}, "ωB97M-V_log10_chance_per_collision": [-3.0, -3.6, -3.9, -4.2], "ωB97M-V_limited_at_300_°C_by": "a saddle", "ωB97M-V_tunnelling_factor_at_the_highest_saddle": [1.0, 1.0, 1.0, 1.0]}, "doubts": ["Some of these results are doubtful; see the notes after them."], "notes_on_the_results": {"doubts": ["Its highest saddle lies below the free reactants in electronic energy, where transition-state theory overstates the rate. No barrier was sought on the way into the complex before it."]}, "run_times": ["search over shapes, conformers and spins, with the learned potential OrbMol-v2, 4 runs (5 to 14 atoms): 9 to 58 s each on 4 vCPUs (AMD EPYC, Intel Xeon).", "ωB97X-D3(BJ) relaxations and vibrations, and single points in four functionals, in PySCF, 3 runs (5 to 10 atoms): 15 to 112 s each on 4 vCPUs (AMD EPYC, Intel Xeon).", "ωB97X-D3(BJ) relaxations and vibrations, and single points in four functionals, in PySCF (14 atoms): 258 s on 8 vCPUs (AMD EPYC).", "search for a reaction's path, with the learned potential OrbMol-v2, 2 runs (19 atoms): 391 to 501 s each on 16 vCPUs (AMD EPYC).", "ωB97X-D3(BJ) saddle search and vibrations, and single points in four functionals, in PySCF (19 atoms): 407 s on 8 vCPUs (AMD EPYC).", "ωB97X-D3(BJ) relaxation of a complex, its vibrations, and single points in four functionals, in PySCF (19 atoms): 563 s on 8 vCPUs (AMD EPYC).", "CCSD(T) in a triple-zeta basis, and MP2 in that and a quadruple-zeta one, in PySCF (19 atoms): 2,254 s on 16 vCPUs (Intel Xeon).", "CCSD(T) in a triple-zeta basis, and MP2 in that and a quadruple-zeta one, in PySCF, 3 runs (5 to 10 atoms): 7 to 158 s each on 4 vCPUs (AMD EPYC, Intel Xeon).", "CCSD(T) in a triple-zeta basis, and MP2 in that and a quadruple-zeta one, in PySCF (14 atoms): 764 s on 8 vCPUs (AMD EPYC)."]}